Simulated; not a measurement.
{"formula": "CmOCl", "space_group": "P4/nmm", "property": "magnetic ordering temperature, exchange couplings and magnons", "method": {"name": "r²SCAN fit to collinear orders' energies, with a classical Monte Carlo", "program": "The DFT code and UppASD 6.0.2", "known_error": "Our tests had too few crystals with such spins to give its error."}, "notes": ["The couplings are from the energies of collinear orders, with the relaxed crystal held. 16 runs were made, in cells of up to 24 atoms. The k-meshes have 24 to 96 points.", "The Curie–Weiss temperature is much rougher than an ordering temperature, and can have the wrong sign where couplings compete.", "With the same couplings, quantum spins S would have mean-field and Curie–Weiss temperatures (S + 1)/S times as large as these classical ones.", "The remaining notes are on the crystal's structure and ground state.", "Nearly all the compounds of Cm from which the hull is built are copies of like elements' compounds, so a missing competing phase is likelier than usual.", "The gap in r²SCAN is typically 20 to 30% too narrow, by our tests.", "With spin–orbit coupling a gap in r²SCAN is usually too narrow, so it needn't be nearer the real one than the gap without.", "r²SCAN can choose the wrong magnetic order, or give one to a crystal that really has none."], "values": {"neel_temperature_K": null}, "structure": {"origin_choice": 2, "cell": {"a": 3.99, "c": 6.816}, "sites": [["Cm", "2c", 0.25, 0.25, 0.1748], ["O", "2a", 0.75, 0.25, 0], ["Cl", "2c", 0.25, 0.25, 0.6301]], "relaxed_in": "r²SCAN", "starting_structure": "a guess, made by putting other elements into another crystal's structure, with its cell estimated from like compounds, by learned potentials and a fit to DFT's volumes"}, "ground_state": {"method": "r²SCAN", "program": "dft", "energy_above_hull_meV_per_atom": 0, "magnetic_order": "antiferromagnetic"}, "notes_on_the_results": {"notes": ["Because of the f moments of Cm, none of the figures below is given as a value.", "They are fitted to E = −Σ J e·e over pairs of unit vectors, so a positive J favours parallel spins. There are 6 couplings, out to 6.8 Å, which take in those of longer bonds. Of the couplings, 1 is too small to tell from none, and taken as none. The fit misses the energies by 0.01 meV per spin, where those energies span 23 meV per spin. The spins are Cm 7.0 μB, by the orders' net moments. Spin–orbit coupling is left out, and the functional describes the f moments of Cm badly, so what follows may be far from the truth.", "The chief couplings in meV, each with the first atom's number of such neighbours and how their spins lie: Cm–Cm −5.59 (4 at 3.69 Å, opposed), −2.10 (4 at 3.99 Å, parallel), +0.20 (4 at 5.26 Å, parallel), −0.02 (4 at 5.64 Å, parallel), +0.04 (2 at 6.82 Å, opposed).", "All of one atom's couplings add up to: Cm +14.6 meV. In such a sum each counts as positive where it favours this order. In the model, parallel spins lie 22 meV per spin above this order, with the structure held.", "In the model this order is stable against every small turn, so no spiral, canting or other order lies lower.", "In a classical Monte Carlo (UppASD) it orders at 24 K, against 57 K in mean field. Couplings that oppose this order cancel 37% of those that favour it. The Monte Carlo's figure is sensitive to errors in that share. The Curie–Weiss temperature is −116 K for these classical spins.", "Magnons, by UppASD's linear spin-wave theory without anisotropy: their band is 4.2 meV wide, and long waves travel at 1.2 km/s.", "The remaining notes are on the crystal's structure and ground state.", "Rough estimates put some other structures of this formula higher. They rest partly on a stored DFT result in the DFT code's r²SCAN+rVV10, shifted by a fit to the scale of the DFT code's r²SCAN, and partly on a structure that a learned potential relaxed, and DFT didn't."]}, "run_times": {"this_property": ["r²SCAN single point, 16 runs (spin-polarised): from 9 s (6 atoms, 96 k-points) to 2.4 min (24 atoms, 24 k-points) on 4 vCPUs, summing to 9.1 min.", "UppASD, classical Heisenberg Monte Carlo temperature scan with the model's ground state and spin waves (4 spins and 36 couplings per cell, supercells of some thousands of spins): 25 s on 16 vCPUs (Intel Xeon).", "Together these used 43 vCPU-minutes."]}}